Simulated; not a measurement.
{"formula": "Tl6TeO6", "space_group": "R-3", "property": "effective masses", "method": {"name": "r²SCAN without spin–orbit coupling or phonons, as the bare bands' conductivity masses, averaged over each edge's carriers at 300 K", "program": "The DFT code and BoltzTraP2 26.3.1", "known_error": "In our tests against HSE06 with spin–orbit coupling, r²SCAN's mean masses were 8% off for the electrons of 12 semiconductors and 13% off for the holes of nine, which were mostly too light."}, "notes": ["A carrier's mass is the harmonic mean over directions.", "The distance to the next band is the least at one k-point, among the states within 0.1 eV of the edge.", "Spin–orbit coupling on its heavy atoms can change the masses markedly.", "Coordinates of k are in the reciprocal axes of the conventional cell.", "The remaining notes are on the crystal's structure and ground state.", "A crystal with this formula and space group has been made, but this one began from another, predicted structure, and needn't have the same arrangement of atoms.", "The gap in r²SCAN is typically 20 to 30% too narrow, by our tests."], "structure": {"cell": {"a": 9.646, "c": 9.427}, "sites": [["Tl", "18f", 0.0507, 0.2364, 0.6707], ["Te", "3a", 0, 0, 0], ["O", "18f", 0.0002, 0.1657, 0.119]], "relaxed_in": "r²SCAN", "starting_structure": "a guess, made by putting other elements into another crystal's structure, and relaxing or resizing it with learned potentials"}, "values": {"electron_mass_mₑ": 0.81, "electron_masses_by_direction_mₑ": {"in the ab plane": 0.88, "along c": 0.69}, "electron_density_of_states_mass_mₑ": 2.6, "effective_density_of_conduction_states_at_300_K_per_cm3": 1.1e+20, "conduction_bottom_at": "near k = (0.42, −0.02, 0.48)", "distance_to_the_next_conduction_band_eV": 0.72, "hole_mass_mₑ": 1.9, "hole_masses_by_direction_mₑ": {"in the ab plane": 2.4, "along c": 1.4}, "hole_density_of_states_mass_mₑ": 6.1, "effective_density_of_valence_states_at_300_K_per_cm3": 3.8e+20, "valence_top_at": "near k = (0.18, 0.1, 0.52)", "distance_to_the_next_valence_band_eV": 0.0}, "ground_state": {"method": "r²SCAN", "program": "dft", "energy_above_hull_meV_per_atom": 0, "magnetic_order": "none"}, "run_times": {"this_property": ["r²SCAN single point with band energies, 3 runs (13 atoms, 54 k-points): from 7 s (bands at 2 k-points) to 15 s (bands at 46 k-points) on 4 vCPUs (Intel Xeon), summing to 34 s.", "r²SCAN single point with band energies, 4 runs (13 atoms, 54 k-points): from 6 s (bands at 267 k-points) to 28 s (bands at 320 k-points) on 16 vCPUs, summing to 64 s.", "BoltzTraP2, band interpolation and Boltzmann transport (13 atoms, 4 bands, 583 irreducible k-points): 31 s on 4 vCPUs (AMD EPYC).", "Together these used 21 vCPU-minutes."]}}